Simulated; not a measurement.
{"formula": "BaAgZrF7", "space_group": "Pnma", "property": "Bader charges", "method": {"name": "r²SCAN, with Bader's analysis of the density", "program": "our DFT code", "known_error": "In our tests on over 100 crystals, our DFT code's and VASP's mean charges of an element differed by 0.01 e in the median, and by about 0.3 e at most, in perchlorates, where our DFT code's match a calculation with all the electrons."}, "notes": ["A Bader charge is not an oxidation state: in a salt it's usually smaller, and in an alloy it also counts how the atoms share the space.", "Our own script averages the atoms' charges, and gives any maximum of the density on a bond between two like atoms of a non-metal or metalloid to those atoms.", "The remaining notes are on the crystal's structure and ground state.", "r²SCAN puts Cu's and Ag's filled d levels too high, so such a compound's gap is typically 1 to 2 eV too narrow, and can close."], "values": {"mean_charges_e": {"Ag": 0.82, "Ba": 1.77, "Zr": 2.86, "F": -0.78}, "mean_basin_volumes_Å3": {"Ag": 18.5, "Ba": 23.2, "Zr": 9.6, "F": 13.6}}, "structure": {"cell": {"a": 9.195, "b": 5.592, "c": 11.431}, "sites": [["Ag", "4c", 0.1321, 0.25, 0.0525], ["Ba", "4c", 0.0361, 0.25, 0.6731], ["Zr", "4c", 0.2406, 0.25, 0.357], ["F", "4c", 0.0146, 0.25, 0.3275], ["F", "8d", 0.086, 0.5199, 0.8809], ["F", "8d", 0.1622, 0.014, 0.4804], ["F", "8d", 0.2142, 0.5016, 0.2266]], "relaxed_in": "r²SCAN", "starting_structure": "a guess, made by putting other elements into another crystal's structure, and relaxing or resizing it with learned potentials"}, "ground_state": {"method": "r²SCAN", "program": "our DFT code", "energy_above_hull_meV_per_atom": 2, "magnetic_order": "none"}, "run_times": {"this_property": ["Our DFT code, r²SCAN single point with Bader charges (40 atoms, 72 k-points): 28 s on 16 vCPUs (AMD EPYC)."]}}